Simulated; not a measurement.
{"formula": "SrYPt2", "space_group": "Pmn2_1", "property": "plasma frequency and Fermi velocity", "method": {"name": "r²SCAN", "program": "The DFT code and BoltzTraP2 26.3.1", "known_error": "In our tests on 28 metals, its plasma frequencies missed the measured ones by 13% in the median and were mostly too high, most of all in the magnets Fe and FeSn, at 1.7 and 2.6 times the measured."}, "notes": ["BoltzTraP2 interpolated the bands from 192 irreducible k-points. The sums over the Fermi surface are at 300 K, without spin–orbit coupling. The plasma frequency is Drude's, unscreened. All electrons are taken to have one mean free path λ, which isn't calculated. Correlations that make electrons heavier are left out."], "structure": {"cell": {"a": 4.435, "b": 7.578, "c": 5.766}, "sites": [["Sr", "2a", 0, 0.0683, 0], ["Y", "2a", 0, 0.5678, 0.2268], ["Pt", "2a", 0, 0.2437, 0.5088], ["Pt", "2a", 0, 0.679, 0.7138]], "relaxed_in": "r²SCAN", "starting_structure": "a guess, made by putting other elements into another crystal's structure, and relaxing or resizing it with learned potentials"}, "values": {"plasma_frequency_eV": 3.23, "rms_fermi_velocity_1e5_m_per_s": 5.09, "resistivity_times_mean_free_path_1e-16_ohm_m2": 25.2, "lowest_plasma_frequency_eV": 3.05, "highest_plasma_frequency_eV": 3.44, "resistivity_times_mean_free_path_along_best_axis_1e-16_ohm_m2": 21.9, "resistivity_times_mean_free_path_along_worst_axis_1e-16_ohm_m2": 29.4}, "ground_state": {"method": "r²SCAN", "program": "dft", "energy_above_hull_meV_per_atom": 7, "magnetic_order": "none"}, "notes_on_the_results": {"notes": ["The plasma frequency is 3.44 eV along c, 3.18 along a and 3.05 along b, with a root mean square of 3.23. On their own k-mesh, these sums have 0.37 states per eV and atom at the Fermi level.", "The resistivity times λ is 21.9 × 10⁻¹⁶ Ω m² along c, 25.3 along a and 29.4 along b, with a harmonic mean of 25.2."]}, "run_times": {"this_property": ["r²SCAN single point with band energies (8 atoms, 224 k-points, bands at 80 k-points): 39 s on 4 vCPUs (AMD EPYC).", "r²SCAN single point with band energies, 2 runs (8 atoms, 224 k-points): 12 s (bands at 192 k-points) and 22 s (bands at 320 k-points) on 16 vCPUs (AMD EPYC).", "BoltzTraP2, band interpolation and Boltzmann transport, 2 runs (8 atoms, 4 bands): 4 s (80 irreducible k-points) and 4 s (192 irreducible k-points) on 4 vCPUs (AMD EPYC).", "Together these used 12 vCPU-minutes."]}}